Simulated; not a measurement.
{"material": "P-3m1 SnSe₂(0001) on R-3m KErS₂(0001)", "family": "junctions of semiconductors and insulators", "design": {"substrate": "KErS2", "film": "SnSe2", "fit": 1}, "method": "One abrupt interface between two stoichiometric slabs in vacuum, at 0 K, with the film strained to the substrate. Indices are on the axes of each space group's standard setting. Each crystal was relaxed beforehand in r²SCAN+rVV10 in VASP. The learned potential PET-MAD ranked its faces and endings, and with D3 chose the arrangement, and but for magnetic metals and some other magnets set the film's thinning and inner displacements and each slab's far face, which DFT holds as they are. r²SCAN+rVV10 in our DFT code (PAW, 480 eV, dipole correction) relaxed up to 6 Å on each side of the interface, and the same atoms of each slab alone, for up to three pairs of endings. The values are those of the pair with the highest work of separation less the cost of its two cuts, which is the potential's less what the bare slabs gain in DFT. Band edges are those of the unstrained bulk crystals in HSE06, plus any spin–orbit shift from r²SCAN in VASP, lined up by the atoms' potentials in each slab's middle, and followed to the interface along any field there.", "check_against_measurements": {"summary": "The valence offsets were compared with published measurements on 103 pairs, whatever face was measured, and the conduction offsets on 40, many of them derived from measured gaps. They were 0.91 and 0.93 eV off (root mean square). Half of the valence offsets were within 0.38 eV, but 19 missed by over 1 eV, and the worst by 3.9 eV. Sorted afterwards, those with a face that is said to be made neutral by a partly filled plane, or with a warning of a field, did no better than predicting no change, and those with a gap of over 6 eV were about 1.2 eV off. The work and the dipole are unchecked. About a fifth of the library was added after this comparison: most of its magnets, ordered alloys and semimetals, every crystal of over 24 atoms, and those with Pr, Nd or a noble gas.", "properties": {"valence offset": {"bar": "missed, with a mean error in a change of 0.92 eV, against a bar of 0.35 and 1.76 for predicting no change", "least_change_taken_as_resolved": "0.95 eV"}, "conduction offset": {"bar": "missed, with a mean error in a change of 0.70 eV, against a bar of 0.35 and 1.42 for predicting no change", "least_change_taken_as_resolved": "0.95 eV"}}}, "known_limit": "Where our DFT code holds a lanthanide's 4f shell in the core, it uses pslibrary's PAW files with an added f projector. That projector was set by agreement with VASP, so a repeat in VASP isn't wholly independent.", "warnings": ["The 4f electrons of Er are held in the core, as for a trivalent atom, by pslibrary's PAW files with an added f projector that was set by agreement with VASP.", "Nothing tests how far the two crystals would react in time, or whether this interface could be grown. Other faces, endings or oxygen contents can give very different values."], "caution": "Some of these results are doubtful; see the notes after them.", "substrate": {"formula": "KErS2", "space_group": "R-3m", "lattice_lengths_A": [3.98, 3.98, 21.797], "face": "(0001)", "cells_in_the_ending": 2, "outer_planes_before_relaxing": "K, S₂ at 2.2 Å", "on_the_relaxed_bare_face": "each element's outermost atom lies at a depth of 0.0 Å for K, 1.8 Å for S and 3.3 Å for Er", "hse06_gap_eV": 3.2, "r2scan_rvv10_gap_without_spin_orbit_coupling_eV": 2.67, "spin_orbit_coupling_included": true, "bare_ionisation_energy_eV": 2.27, "bare_electron_affinity_eV": -0.93}, "film": {"formula": "SnSe2", "space_group": "P-3m1", "lattice_lengths_A": [3.835, 3.835, 6.22], "face": "(0001)", "cells_in_the_ending": 1, "outer_planes_before_relaxing": "Se, Sn at 1.6 Å", "on_the_relaxed_bare_face": "each element's outermost atom lies at a depth of 0.0 Å for Se and 1.5 Å for Sn", "note": "The lattice lengths are the unstrained crystal's, and the bare levels the strained film's.", "hse06_gap_eV": 1.27, "r2scan_rvv10_gap_without_spin_orbit_coupling_eV": 0.89, "spin_orbit_coupling_included": true, "bare_ionisation_energy_eV": 6.57, "bare_electron_affinity_eV": 5.31}, "fit": "2 cells of SnSe₂(0001) on 2 of KErS₂(0001), with [11-20] along [11-20], in 27.4 Å² and 48 atoms; the film is strained by +3.8% and +3.8% in the plane and −3.7% along its normal", "values": {"valence_offset_eV": -0.79, "conduction_offset_eV": -2.72, "work_of_separation_J_per_m2": 0.43, "shortest_distance_across_A": 3.48, "interface_dipole_eV": 3.51, "alignment": "staggered (type II), with the lower conduction edge in SnSe₂ and the higher valence edge in KErS₂"}, "standard_errors": {"valence_offset_eV": 0.2, "conduction_offset_eV": 0.2, "interface_dipole_eV": 0.2}, "definitions": {"valence_offset_eV": "The film's valence edge less the substrate's.", "conduction_offset_eV": "The film's conduction edge less the substrate's.", "work_of_separation_J_per_m2": "The energy to part the interface into two relaxed slabs, with the film still strained.", "shortest_distance_across_A": "The shortest distance between an atom of the substrate and one of the film.", "interface_dipole_eV": "How far joining raises the film's levels against the substrate's, from where a common vacuum level puts them.", "standard_errors": "Rough allowances for tied endings, a field in a slab, charge in r²SCAN's bands or a semimetal's gap on the k-mesh. They aren't statistical, and leave out the method's own error."}, "search": ["the learned potential PET-MAD, with D3's dispersion, relaxed 32 placings, and has a work of separation of 0.67 J/m² for this one", "KErS₂(0001) is made neutral by a partly filled outer plane, and ends, before relaxing and in 2 cells of its face, in K, S₂ at 2.2 Å", "SnSe₂ ends, before relaxing and in one cell of its face, in Se, Sn at 1.6 Å", "the potential has no spin, and was given Y in place of Er"], "other_endings": [], "bonding": "shortest distance across 3.48 Å (Se–K, the film's atom first); contacts within 1.17 times their covalent radii and 0.7 Å of both atoms' shortest: Se–K 10.9 per nm² at 3.48–3.53 Å", "structure": {"cell_A": [[-1.99, 3.446, 0.0], [-5.969, -3.446, 0.0], [0.0, 0.0, 60.48]], "symbols": "K S S Er Er S S K K S S Er Er S S K K S S Er Er S S K Se Sn Se Se Sn Se Se Sn Se Se Sn Se Se Sn Se Se Sn Se Se Sn Se Se Sn Se", "substrate_atoms": 24, "positions_from_the_learned_potential_A": [[-4.0, -0.01, 7.74], [-5.97, -1.15, 9.63], [-1.99, -1.15, 9.6], [-1.98, 1.15, 11.1], [-4.0, -2.31, 11.13], [-3.97, 0.01, 12.62], [-0.01, -0.01, 12.62], [-1.99, -1.15, 14.76], [-5.97, -1.15, 14.76], [-3.98, -2.3, 16.93], [-1.99, 1.15, 16.93], [-5.97, -3.45, 18.39], [-3.98, 0.0, 18.39], [-1.99, -1.15, 19.86], [-5.97, -1.15, 19.86], [-1.99, 1.15, 22.03], [-3.98, -2.3, 22.03], [-4.0, -0.01, 24.09], [-7.95, 0.01, 24.09], [-5.99, -1.16, 25.68], [-3.97, 2.3, 25.63], [-2.0, 1.14, 27.08], [-3.97, -2.29, 27.11], [-3.97, 0.01, 29.16], [-4.01, -0.03, 52.74], [-5.99, 1.12, 51.22], [-4.0, 2.28, 49.69], [-4.01, -0.03, 46.77], [-6.0, 1.12, 45.24], [-4.01, 2.27, 43.71], [-4.01, -0.03, 40.78], [-6.0, 1.12, 39.25], [-4.01, 2.27, 37.72], [-4.0, -0.02, 34.8], [-6.01, 1.12, 33.3], [-4.02, 2.27, 31.75], [-2.02, 3.42, 52.74], [-2.01, 1.12, 51.22], [-5.99, -1.17, 49.69], [-2.02, 3.42, 46.77], [-2.03, 1.12, 45.24], [-6.0, -1.18, 43.71], [-2.02, 3.42, 40.78], [-2.03, 1.12, 39.25], [-6.0, -1.18, 37.72], [-2.03, 3.42, 34.81], [-2.01, 1.13, 33.31], [-6.0, -1.17, 31.75]], "relaxed_positions_A": [[-4.0, -0.01, 7.74], [-5.97, -1.15, 9.63], [-1.99, -1.15, 9.6], [-1.98, 1.15, 11.1], [-4.0, -2.31, 11.13], [-3.97, 0.01, 12.62], [-0.01, -0.01, 12.62], [-1.99, -1.15, 14.76], [-5.97, -1.15, 14.76], [-3.98, -2.3, 16.93], [-1.99, 1.15, 16.93], [-5.97, -3.45, 18.39], [-3.98, 0.0, 18.39], [-1.99, -1.15, 19.86], [-5.97, -1.15, 19.86], [-1.99, 1.15, 22.03], [-3.98, -2.3, 22.03], [-3.99, -0.01, 24.17], [-7.95, 0.01, 24.17], [-5.98, -1.16, 25.69], [-3.97, 2.3, 25.65], [-2.0, 1.14, 27.09], [-3.97, -2.29, 27.11], [-3.97, 0.0, 29.11], [-4.0, -0.02, 52.72], [-5.99, 1.13, 51.2], [-4.0, 2.28, 49.67], [-4.01, -0.02, 46.74], [-6.0, 1.13, 45.22], [-4.01, 2.27, 43.69], [-4.01, -0.02, 40.75], [-6.0, 1.13, 39.23], [-4.01, 2.27, 37.7], [-4.01, -0.02, 34.82], [-6.01, 1.13, 33.3], [-4.02, 2.27, 31.75], [-2.01, 3.42, 52.72], [-2.01, 1.13, 51.2], [-5.99, -1.17, 49.67], [-2.02, 3.42, 46.74], [-2.02, 1.13, 45.22], [-6.0, -1.17, 43.69], [-2.02, 3.42, 40.75], [-2.02, 1.13, 39.23], [-6.0, -1.17, 37.7], [-2.02, 3.43, 34.82], [-2.02, 1.13, 33.32], [-6.0, -1.17, 31.75]], "largest_force_eV_per_A": 0.014}, "notes_on_the_results": {"warnings": ["KErS₂'s bare levels, and so the dipole, are those of its partly filled plane, and may be far from a real surface's. So may the line-up, where the crystals hardly bond.", "In r²SCAN's narrower gaps the two crystals' bands overlap, so charge that passes between them may make the offsets too small."]}, "run_times": ["structure search with the learned potential PET-MAD and D3 (48 atoms): 89 s on 16 vCPUs (AMD EPYC).", "r²SCAN+rVV10 potentials and edges of a bulk crystal in our DFT code, 2 runs (3 to 4 atoms): 4 to 5 s each on 16 vCPUs (AMD EPYC, Intel Xeon).", "HSE06 band edges of a bulk crystal in our DFT code (4 atoms): 20 s on 16 vCPUs (AMD EPYC).", "HSE06 band edges of a bulk crystal in our DFT code (3 atoms): 6 s on 16 vCPUs (AMD EPYC).", "r²SCAN+rVV10 relaxation of a slab in our DFT code, 3 runs (24 to 48 atoms): 16 to 162 s each on 16 vCPUs (AMD EPYC, Intel Xeon).", "r²SCAN+rVV10 single point of a slab in our DFT code, 3 runs (24 to 48 atoms): 18 to 114 s each on 16 vCPUs (AMD EPYC, Intel Xeon)."]}